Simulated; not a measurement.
{"reaction": "Cu(iPr-amd) + SiH2I2 → CuI + SiH2IN(C(CH3)(NCH(CH3)2))(CH(CH3)2)", "what": "Exchange of ligands in the gas: iPr-amd on Cu changes places with I on the Si of SiH2I2.", "abbreviations": {"iPr-amd": "N,N'-diisopropylacetamidinate, C8H17N2"}, "about": "One reaction of two uncharged molecules in the gas. The first is a precursor for atomic layer or chemical vapour deposition, a fragment of one or the product of its earlier exchanges, and the other a co-reactant, etchant, by-product or radical that it may meet. Such reactions run where doses overlap, and are only analogues of those on a surface. The reaction was listed by rule, so the same pair may react faster in another way, and its molecules may never have been made. Each is taken as a monomer, though some, such as BH3 and many of Al's, dimerise. Formulas show which atoms are joined, and no multiple bonds.", "method": {"program": "PySCF 2.15.1, in Gaussian basis sets with density fitting. Elements beyond Kr have scalar-relativistic core potentials, and lighter ones no relativity.", "search": "The learned potential OrbMol-v2 searched each molecule's shapes, conformers and spins. It sought the path from random guesses with the bonds half made, and by drawing the free molecules together, and followed each saddle down on both sides. Isomers of one complex are taken to interconvert freely.", "structures": "The lowest few forms of each molecule and the lowest path's saddles were relaxed in ωB97X-D3(BJ), in def2-TZVP with def2-SVP on C and H. So were that path's intermediates, and the reactants' complex and the deepest one where the potential binds them by over 34 kJ/mol, in one whole spin. That functional also gave the harmonic vibrations (by finite differences), the dipoles, the Mayer bond orders and the Hirshfeld charges, whose free atoms are spherical, spin-restricted Hartree–Fock ones.", "energies": "Single points on those structures in def2-TZVPD, with no counterpoise correction. ωB97M-V is the main method, and each molecule has the spin that is lowest in it. Open shells are unrestricted, and so is a singlet saddle, pair's complex or molecule with a partly filled d shell, where ωB97X-D3(BJ) finds that lower. Those states were tested for stability only in that functional, from which the others start. The d⁰ molecules of Cr, Ru and Os were tested too, unless a doubt says otherwise, but are taken as open shells only where all four functionals prefer that by 8 kJ/mol or more, since exact exchange favours it. Other singlet molecules are restricted and untested. r²SCAN has no exact exchange, and usually puts barriers too low. Spin–orbit coupling is left out, but for the levels of free O, OH and halogen atoms, which are from separate first-order PBE0 runs in our DFT code.", "thermal_terms": "Ideal gases at 1 bar, of rigid rotors with unscaled harmonic vibrations, each in one conformer. The entropy of modes under about 100 cm⁻¹ is damped by Grimme's formula. All the methods share these terms.", "rates": "Transition-state theory from the free reactants over each saddle, with Eckart's tunnelling. That is in series with their meeting, as hard spheres 5 Å across, and with the products' parting, by detailed balance with such a meeting (or for a single product, with its falling apart at kT/h). They're forward rates, in the limit of high pressure, with any complex in a steady state. An error of 10 kJ/mol changes one eightfold at 300 °C. The shared entropies' error can be tenfold too, and isn't in the spread."}, "known_errors": ["Against measurements on small molecules, ωB97M-V missed three of our five marks. Its reaction enthalpies are off by 7 kJ/mol on average (8%) in 27 cases with no transition metal, which passed, and by 20 (24%) in 14 with one, which missed. Its 16 rates of abstraction are off threefold on average, which passed. Its 12 other rates are off twentyfold, and their changes between like cases by 106%, which missed. The worst are its only two of transition metals: Ti(NMe2)4 with NH3 is ten million times too slow, for no known reason, and Fe(CO)4 with H2, which changes spin, 20,000 times too fast. Its 20 activation energies are off by 7 kJ/mol (42%), which missed. In that order CCSD(T), which lacks that Ti case, is off by 6%, 16%, elevenfold, eightfold and 21%. Four more cases have no calculated rate. Nearly all the rates are of silanes and germanes, and none is of Mo, W, Ru, Rh or Ir, nor of an exchange between centres, a silylation, an addition to an oxo or a transfer of O.", "In 47 random cases with a rate, most of them small, a separate search from other random starts gave one over ten times higher in 1 (2%), by 300,000 times, and over ten times lower in 2.", "DFT refines only the potential's lowest saddle for a stage, unless that fails. "], "molecules": {"Cu(iPr-amd)": {"spin": "singlet", "reacting_bonds": ["Cu–N 2.02 Å, order 0.49; summed over that group's 2 donor atoms, 0.97"], "charges_e": ["Cu +0.36"], "dipole_D": 0.46, "symmetry_number": 2}, "SiH2I2": {"spin": "singlet", "reacting_bonds": ["Si–I 2.41 Å, order 1.18"], "charges_e": ["Si +0.24"], "dipole_D": 0.84, "symmetry_number": 2}, "CuI": {"spin": "singlet", "reacting_bonds": ["Cu–I 2.37 Å, order 1.04"], "charges_e": ["Cu +0.36"], "dipole_D": 5.15, "symmetry_number": 1}, "SiH2IN(C(CH3)(NCH(CH3)2))(CH(CH3)2)": {"spin": "singlet", "reacting_bonds": ["Si–N 1.81 Å, order 0.88; summed over that group's 2 donor atoms, 1.42"], "charges_e": ["Si +0.29"], "dipole_D": 7.72, "symmetry_number": 1}}, "reaction_enthalpy_at_298_K_kJ_mol": {"ωB97M-V": -110.4, "PW6B95-D3(BJ)": -111.1, "PBE0-D3(BJ)": -110.5, "r²SCAN-D4": -93.7, "range": "17.4 kJ/mol, 16% of their mean size", "signs": "agree"}, "of_which_zero_point_kJ_mol": 7.4, "reaction_entropy_at_298_K_J_mol_K": -20.9, "ωB97M-V_reaction_free_energy_at_1_bar_kJ_mol": {"100 °C": -102.6, "200 °C": -100.5, "300 °C": -98.4, "400 °C": -96.3}, "paths": [{"whole_spin": "singlet", "tries": 100, "path": "The lowest found. A lower one may exist.", "stages": [{"no_barrier": "On the potential the free reactants can fall together into the products' complex with no barrier. ωB97X-D3(BJ) single points at 21 places on that approach, from +4 to -290 kJ/mol over those molecules in their lowest spins, show none over 4 kJ/mol, though one between two of them wouldn't show, and that functional and basis tend to bind more than ωB97M-V does."}], "lowest_complexes_found": [{"what": "the products' complex", "enthalpy_over_the_free_reactants_at_298_K_kJ_mol": {"ωB97M-V": -272.9, "PW6B95-D3(BJ)": -280.9, "PBE0-D3(BJ)": -276.9, "r²SCAN-D4": -271.5, "range": "9.4 kJ/mol, 3% of their mean size", "signs": "agree"}, "entropy_at_298_K_J_mol_K": -188.4, "parting": ["Cu–N 2.97 Å, order 0.00", "Si–I 4.24 Å, order 0.02"], "forming": ["Cu–I 2.42 Å, order 0.89", "Si–N 1.80 Å, order 0.88; summed over that group's 2 donor atoms, 1.59"], "other_bonds_between_the_two": ["Cu–I 2.47 Å, order 0.68"], "charge_on_the_first_reactants_atoms_e": 0.4}, {"what": "the reactants' complex", "enthalpy_over_the_free_reactants_at_298_K_kJ_mol": {"ωB97M-V": -93.6, "PW6B95-D3(BJ)": -101.1, "PBE0-D3(BJ)": -111.6, "r²SCAN-D4": -143.2, "range": "49.6 kJ/mol, 44% of their mean size", "signs": "agree"}, "entropy_at_298_K_J_mol_K": -183.0, "parting": ["Cu–N 1.99 Å, order 0.55; summed over that group's 2 donor atoms, 1.06", "Si–I 2.41 Å, order 1.16"], "forming": ["Cu–I 3.36 Å, order 0.07", "Si–N 3.78 Å, order 0.00; summed over that group's 2 donor atoms, 0.03"], "other_bonds_between_the_two": ["Cu–Si 2.27 Å, order 0.61", "Cu–H 1.54 Å, order 0.44"], "charge_on_the_first_reactants_atoms_e": 0.03}]}], "rates": {"no_saddle": "The methods enter only by the reaction's free energy, so their agreement says nothing of the rate's error.", "°C": [100, 200, 300, 400], "log10_rate_constant_cm3_per_molecule_and_s": {"hard spheres": [-9.7, -9.6, -9.6, -9.6]}, "ωB97M-V_log10_chance_per_collision": [0.0, 0.0, 0.0, 0.0], "ωB97M-V_limited_at_300_°C_by": "the reactants' meeting, so this is only a ceiling, and the need to line up can make the real rate far lower"}, "doubts": ["Some of these results are doubtful; see the notes after them."], "notes_on_the_results": {"doubts": ["At 100 °C and 1 bar a complex's free energy in ωB97M-V is 99 kJ/mol under both the free reactants' and the products'. So once collisions have cooled it the pair can be held there, and the products may come far more slowly than this rate, which counts only free reactants."]}, "run_times": ["search over shapes, conformers and spins, with the learned potential OrbMol-v2, 2 runs (28 to 31 atoms): 116 to 311 s each on 16 vCPUs (AMD EPYC).", "ωB97X-D3(BJ) relaxations and vibrations, and single points in four functionals, in PySCF, 3 runs (2 to 31 atoms): 67 to 6,617 s each on 16 vCPUs (AMD EPYC).", "search over shapes, conformers and spins, with the learned potential OrbMol-v2, 2 runs (2 to 5 atoms): 12 to 13 s each on 4 vCPUs (AMD EPYC).", "ωB97X-D3(BJ) relaxations and vibrations, and single points in four functionals, in PySCF (5 atoms): 118 s on 4 vCPUs (AMD EPYC).", "search for a reaction's path, with the learned potential OrbMol-v2 (33 atoms): 1,100 s on 16 vCPUs (Intel Xeon).", "ωB97X-D3(BJ) single points along a path, in PySCF (33 atoms): 2,705 s on 32 vCPUs (AMD EPYC).", "ωB97X-D3(BJ) relaxation of a complex, its vibrations, and single points in four functionals, in PySCF, 2 runs (33 atoms): 3,592 to 6,279 s each on 32 vCPUs (AMD EPYC)."]}